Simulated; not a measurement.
{"material": "P4mm BaTiO₃(110) on P4₂/mnm PbO₂(100)", "family": "junctions of semiconductors and insulators", "design": {"substrate": "PbO2", "film": "BaTiO3", "fit": 1}, "method": "Our DFT code. r²SCAN+rVV10 with PAW at 480 eV and a dipole correction, on two stoichiometric slabs that meet at one interface, in vacuum. A metal's slab is about 12 Å thick, and another's about 18 to 22 Å, or less in the densest crystals. The learned potential PET-MAD, with D3, thins the strained film, relaxes each slab's far face, and searches the placings of a few stored endings. It moves a magnetic metal, and some other magnets, only as a whole, and those thin as a usual metal does. For up to three pairs of endings, DFT then relaxes up to 6 Å on each side of the interface, with the rest of the film rigid, and the same atoms of each slab alone. The values are those of the pair with the highest work of separation less the cost of its two cuts, which is the potential's less what the bare slabs gain in DFT. Band edges are the unstrained bulk crystals' in HSE06, plus spin–orbit shifts from r²SCAN in VASP where an element is as heavy as Cu (in a magnet, only with Se, Br, Te or I). They are lined up by the atoms' potentials in each slab's middle, and followed to the interface along any field there. Where a metal's carriers enter r²SCAN's own bands, they are read just behind the relaxed atoms. The crystals were relaxed once beforehand in VASP's r²SCAN+rVV10, and PET-MAD ranked their faces.", "check_against_measurements": {"summary": "The valence offsets were compared with published measurements on 103 pairs, whatever face was measured, and the conduction offsets on 40, many of them derived from measured gaps. They were 0.91 and 0.93 eV off (root mean square). Half of the valence offsets were within 0.38 eV, but 19 missed by over 1 eV, and the worst by 3.9 eV. Sorted afterwards, those with a face that is said to be made neutral by a partly filled plane, or with a warning of a field, did no better than predicting no change, and those with a gap of over 6 eV were about 1.2 eV off. The work and the dipole are unchecked. About a fifth of the library was added after this comparison: most of its magnets, ordered alloys and semimetals, every crystal of over 24 atoms, and those with Pr, Nd or a noble gas.", "properties": {"valence offset": {"bar": "missed, with a mean error in a change of 0.92 eV, against a bar of 0.35 and 1.76 for predicting no change", "least_change_taken_as_resolved": "0.95 eV"}, "conduction offset": {"bar": "missed, with a mean error in a change of 0.70 eV, against a bar of 0.35 and 1.42 for predicting no change", "least_change_taken_as_resolved": "0.95 eV"}}}, "no_result": "PbO₂ has no gap in HSE06 with spin–orbit coupling.", "run_times": ["r²SCAN+rVV10 potentials and edges of a bulk crystal in our DFT code, 2 runs (5 to 6 atoms): 7 to 19 s each on 16 vCPUs (Intel Xeon).", "HSE06 band edges of a bulk crystal in our DFT code, 2 runs (5 to 6 atoms): 9 to 14 s each on 16 vCPUs (AMD EPYC, Intel Xeon).", "structure search with the learned potential PET-MAD and D3 (213 atoms): 568 s on 16 vCPUs (AMD EPYC)."]}